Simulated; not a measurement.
{"material": "R-3m CdCN₂(01-12) on P4/nmm PrOCl(001)", "family": "junctions of semiconductors and insulators", "design": {"substrate": "PrOCl", "film": "CdCN2", "fit": 1}, "method": "One abrupt interface between two stoichiometric slabs in vacuum, at 0 K, with the film strained to the substrate. Indices are on the axes of each space group's standard setting. Each crystal was relaxed beforehand in r²SCAN+rVV10 in VASP. The learned potential PET-MAD ranked its faces and endings, and with D3 chose the arrangement, and but for magnetic metals and some other magnets set the film's thinning and inner displacements and each slab's far face, which DFT holds as they are. r²SCAN+rVV10 in our DFT code (PAW, 480 eV, dipole correction) relaxed up to 6 Å on each side of the interface, and the same atoms of each slab alone, for up to three pairs of endings. The values are those of the pair with the highest work of separation less the cost of its two cuts, which is the potential's less what the bare slabs gain in DFT. Band edges are those of the unstrained bulk crystals in HSE06, plus any spin–orbit shift from r²SCAN in VASP, lined up by the atoms' potentials in each slab's middle, and followed to the interface along any field there.", "check_against_measurements": {"summary": "The valence offsets were compared with published measurements on 103 pairs, whatever face was measured, and the conduction offsets on 40, many of them derived from measured gaps. They were 0.91 and 0.93 eV off (root mean square). Half of the valence offsets were within 0.38 eV, but 19 missed by over 1 eV, and the worst by 3.9 eV. Sorted afterwards, those with a face that is said to be made neutral by a partly filled plane, or with a warning of a field, did no better than predicting no change, and those with a gap of over 6 eV were about 1.2 eV off. The work and the dipole are unchecked. About a fifth of the library was added after this comparison: most of its magnets, ordered alloys and semimetals, every crystal of over 24 atoms, and those with Pr, Nd or a noble gas.", "properties": {"valence offset": {"bar": "missed, with a mean error in a change of 0.92 eV, against a bar of 0.35 and 1.76 for predicting no change", "least_change_taken_as_resolved": "0.95 eV"}, "conduction offset": {"bar": "missed, with a mean error in a change of 0.70 eV, against a bar of 0.35 and 1.42 for predicting no change", "least_change_taken_as_resolved": "0.95 eV"}}}, "known_limit": "Our DFT code often warns that a k-mesh, which is shifted off Γ, lacks the crystal's symmetry. For 107 bulk crystals with that warning, the HSE06 gaps were within 0.1 eV of VASP's. Its effect on the slabs is untested.", "warnings": ["The 4f electrons of Pr are held in the core, as for a trivalent atom, by pslibrary's PAW files with an added f projector that was set by agreement with VASP.", "In real PrOCl, 4f levels can lie inside this gap, which may then be narrower by over 1 eV, with a higher valence edge, and neither code has them.", "Nothing tests whether the two crystals would react, or whether this interface could be grown. Other faces, endings or oxygen contents can give very different values."], "substrate": {"formula": "PrOCl", "space_group": "P4/nmm", "lattice_lengths_A": [4.068, 4.068, 6.804], "face": "(001)", "cells_in_the_ending": 1, "outer_planes_before_relaxing": "Cl, Pr at 1.3 Å, O₂ at 2.5 Å", "hse06_gap_eV": 5.89, "r2scan_rvv10_gap_without_spin_orbit_coupling_eV": 4.99, "spin_orbit_coupling_included": true, "bare_ionisation_energy_eV": 7.98, "bare_electron_affinity_eV": 2.09}, "film": {"formula": "CdCN2", "space_group": "R-3m", "lattice_lengths_A": [3.533, 3.533, 14.586], "face": "(01-12)", "cells_in_the_ending": 1, "outer_planes_before_relaxing": "N, CdC at 0.5 Å, N at 1.0 Å, N at 2.8 Å", "note": "The lattice lengths are the unstrained crystal's, and the bare levels the strained film's.", "hse06_gap_eV": 3.6, "r2scan_rvv10_gap_without_spin_orbit_coupling_eV": 2.73, "spin_orbit_coupling_included": true, "bare_ionisation_energy_eV": 5.55, "bare_electron_affinity_eV": 1.95}, "fit": "5 cells of CdCN₂(01-12) on 6 of PrOCl(001), with [4-3-11] along [120], in 99.3 Å² and 248 atoms; the film is strained by +3.5% and +3.0% in the plane and −3.6% along its normal", "values": {"valence_offset_eV": 2.52, "conduction_offset_eV": 0.23, "work_of_separation_J_per_m2": 0.3, "shortest_distance_across_A": 2.94, "interface_dipole_eV": 0.09, "alignment": "staggered (type II), with the lower conduction edge in PrOCl and the higher valence edge in CdCN₂"}, "standard_errors": {}, "definitions": {"valence_offset_eV": "The film's valence edge less the substrate's.", "conduction_offset_eV": "The film's conduction edge less the substrate's.", "work_of_separation_J_per_m2": "The energy to part the interface into two relaxed slabs, with the film still strained.", "shortest_distance_across_A": "The shortest distance between an atom of the substrate and one of the film.", "interface_dipole_eV": "How far joining raises the film's levels against the substrate's, from where a common vacuum level puts them."}, "search": ["the learned potential PET-MAD, with D3's dispersion, relaxed 32 placings, and has a work of separation of 0.29 J/m² for this one", "PrOCl ends, before relaxing and in one cell of its face, in Cl, Pr at 1.3 Å, O₂ at 2.5 Å", "CdCN₂ ends, before relaxing and in one cell of its face, in N, CdC at 0.5 Å, N at 1.0 Å, N at 2.8 Å", "the potential has no spin, and was given La in place of Pr"], "other_endings": [], "bonding": "shortest distance across 2.94 Å (Cd–Cl, the film's atom first); contacts within 1.17 times their covalent radii and 0.7 Å of both atoms' shortest: none", "structure": {"cell_A": [[4.068, 8.136, 0.0], [-8.136, 8.136, 0.0], [0.0, 0.0, 51.84]], "symbols": "Cl Pr O O Pr Cl Cl Pr O O Pr Cl Cl Pr O O Pr Cl Cl Pr O O Pr Cl Cl Pr O O Pr Cl Cl Pr O O Pr Cl Cl Pr O O Pr Cl Cl Pr O O Pr Cl Cl Pr O O Pr Cl Cl Pr O O Pr Cl Cl Pr O O Pr Cl Cl Pr O O Pr Cl Cl Pr O O Pr Cl Cl Pr O O Pr Cl Cl Pr O O Pr Cl Cl Pr O O Pr Cl Cl Pr O O Pr Cl Cl Pr O O Pr Cl N Cd C N N Cd C N N Cd C N N Cd C N N Cd C N N Cd C N N Cd C N N Cd C N N Cd C N N Cd C N N Cd C N N Cd C N N Cd C N N Cd C N N Cd C N N Cd C N N Cd C N N Cd C N N Cd C N N Cd C N N Cd C N N Cd C N N Cd C N N Cd C N N Cd C N N Cd C N N Cd C N N Cd C N N Cd C N N Cd C N N Cd C N N Cd C N N Cd C N N Cd C N N Cd C N", "substrate_atoms": 108, "positions_from_the_learned_potential_A": [[-2.03, 4.07, 6.79], [-4.06, 6.1, 8.21], [-4.06, 4.07, 9.44], [-2.03, 6.1, 9.44], [-2.03, 4.07, 10.66], [-4.07, 6.1, 12.04], [-2.03, 4.07, 13.78], [-4.07, 6.1, 15.11], [-4.07, 4.07, 16.31], [-2.03, 6.1, 16.31], [-2.03, 4.07, 17.51], [-4.07, 6.1, 18.84], [-2.03, 4.07, 20.59], [-4.05, 6.11, 21.96], [0.0, 12.2, 23.15], [-2.01, 6.1, 23.2], [-2.05, 4.04, 24.4], [-3.96, 6.02, 25.74], [-2.03, 8.14, 6.79], [-4.06, 10.17, 8.21], [-4.06, 8.14, 9.44], [-2.03, 10.17, 9.44], [-2.03, 8.14, 10.66], [-4.07, 10.17, 12.04], [-2.03, 8.14, 13.78], [-4.07, 10.17, 15.11], [-4.07, 8.14, 16.31], [-2.03, 10.17, 16.31], [-2.03, 8.14, 17.51], [-4.07, 10.17, 18.84], [-2.03, 8.14, 20.59], [-4.07, 10.16, 21.96], [-4.05, 8.14, 23.21], [-2.05, 10.16, 23.19], [-2.01, 8.13, 24.46], [-4.16, 10.17, 25.87], [-2.03, 12.21, 6.79], [-4.06, 14.24, 8.21], [-4.06, 12.2, 9.44], [-6.1, 6.1, 9.44], [-2.03, 12.21, 10.66], [-4.07, 14.24, 12.04], [-2.03, 12.2, 13.78], [-4.07, 14.24, 15.11], [-4.07, 12.2, 16.31], [-6.1, 6.1, 16.31], [-2.03, 12.2, 17.51], [-4.07, 14.24, 18.84], [-2.03, 12.2, 20.59], [-4.07, 14.23, 21.95], [-4.07, 12.2, 23.19], [-6.08, 6.1, 23.16], [-2.03, 12.21, 24.39], [-4.02, 14.33, 25.68], [-6.1, 8.14, 6.79], [0.0, 2.03, 8.21], [-8.13, 8.14, 9.44], [-6.1, 10.17, 9.44], [-6.1, 8.14, 10.66], [-0.0, 2.03, 12.04], [-6.1, 8.14, 13.78], [-0.0, 2.03, 15.11], [0.0, 0.0, 16.31], [-6.1, 10.17, 16.31], [-6.1, 8.14, 17.51], [-0.0, 2.03, 18.84], [-6.1, 8.14, 20.59], [0.01, 2.04, 21.95], [-8.13, 8.14, 23.14], [-6.1, 10.17, 23.19], [-6.11, 8.13, 24.4], [-0.06, 1.91, 25.75], [2.03, 4.07, 6.79], [0.0, 6.1, 8.21], [0.01, 4.07, 9.44], [2.04, 6.1, 9.44], [-6.1, 12.21, 10.66], [0.0, 6.1, 12.04], [2.03, 4.07, 13.78], [0.0, 6.1, 15.11], [-0.0, 4.07, 16.31], [2.03, 6.1, 16.31], [2.03, 4.07, 17.51], [0.0, 6.1, 18.84], [2.03, 4.07, 20.59], [-0.0, 6.1, 21.97], [0.01, 4.06, 23.21], [2.04, 6.09, 23.17], [-6.09, 12.21, 24.42], [0.15, 6.12, 25.83], [2.03, 8.14, 6.79], [0.0, 10.17, 8.21], [0.01, 8.14, 9.44], [-2.03, 2.03, 9.44], [2.04, 8.14, 10.66], [-0.0, 10.17, 12.04], [2.03, 8.14, 13.78], [-0.0, 10.17, 15.11], [-0.0, 8.14, 16.31], [-2.03, 2.03, 16.31], [2.03, 8.14, 17.51], [-0.0, 10.17, 18.84], [2.03, 8.14, 20.59], [-0.02, 10.16, 21.95], [-0.01, 8.13, 23.2], [2.02, 10.17, 23.17], [2.04, 8.14, 24.39], [-0.12, 10.25, 25.75], [-1.47, 7.75, 45.05], [-0.49, 9.87, 44.76], [-0.93, 6.68, 44.84], [-2.82, 10.46, 44.6], [-3.72, 8.18, 42.42], [-2.78, 10.38, 42.19], [0.07, 8.75, 42.1], [0.6, 7.69, 41.78], [-2.67, 10.18, 39.86], [0.67, 7.5, 39.44], [-2.18, 9.13, 39.44], [-1.69, 8.07, 39.03], [-2.4, 5.58, 37.14], [-1.5, 7.78, 36.72], [-1.1, 11.04, 36.72], [-0.61, 9.98, 36.31], [-1.32, 7.49, 34.42], [-0.42, 9.69, 34.0], [-0.83, 6.44, 34.0], [-2.78, 10.27, 33.59], [-3.63, 7.88, 31.66], [-2.67, 10.06, 31.28], [0.18, 8.46, 31.32], [0.7, 7.4, 30.98], [-2.56, 9.94, 28.91], [0.73, 7.27, 28.64], [-2.08, 8.86, 28.52], [-1.61, 7.8, 28.13], [-3.91, 12.63, 45.05], [-2.93, 14.75, 44.76], [-3.37, 11.56, 44.84], [2.87, 7.21, 44.6], [1.98, 4.93, 42.42], [2.91, 7.12, 42.19], [-2.37, 13.63, 42.1], [-1.84, 12.57, 41.78], [3.03, 6.93, 39.86], [-1.77, 12.38, 39.44], [-4.62, 14.01, 39.44], [-4.13, 12.96, 39.03], [-4.84, 10.46, 37.14], [-3.94, 12.66, 36.72], [-7.61, 7.78, 36.72], [-3.05, 14.87, 36.31], [-3.76, 12.37, 34.42], [-2.86, 14.57, 34.0], [-3.27, 11.32, 34.0], [2.91, 7.01, 33.59], [2.1, 4.61, 31.68], [3.02, 6.81, 31.26], [-2.25, 13.33, 31.36], [-1.72, 12.26, 31.08], [3.08, 6.66, 28.89], [-1.67, 12.16, 28.75], [-4.48, 13.71, 28.64], [-3.92, 12.65, 28.4], [1.79, 9.38, 45.05], [-1.3, 3.36, 44.76], [2.33, 8.3, 44.84], [-3.64, 3.96, 44.6], [-0.46, 9.81, 42.42], [-3.6, 3.87, 42.19], [-0.75, 2.24, 42.1], [-0.22, 1.18, 41.78], [-3.48, 3.67, 39.86], [-0.14, 0.99, 39.44], [1.08, 10.76, 39.44], [1.57, 9.7, 39.03], [0.85, 7.21, 37.14], [1.75, 9.41, 36.72], [-1.91, 4.53, 36.72], [-1.42, 3.48, 36.31], [1.93, 9.12, 34.42], [-1.24, 3.18, 34.0], [2.42, 8.07, 34.0], [-3.6, 3.76, 33.59], [-0.34, 9.52, 31.67], [-3.46, 3.56, 31.26], [-0.63, 1.94, 31.32], [-0.1, 0.89, 30.98], [-3.38, 3.44, 28.81], [-0.06, 0.82, 28.63], [1.21, 10.48, 28.56], [1.73, 9.39, 28.34], [-4.72, 6.12, 45.05], [-3.74, 8.24, 44.76], [-4.18, 5.05, 44.84], [-6.08, 8.84, 44.6], [-2.9, 14.69, 42.42], [-6.04, 8.75, 42.19], [-3.19, 7.12, 42.1], [-2.66, 6.06, 41.78], [-5.92, 8.55, 39.86], [-2.58, 5.87, 39.44], [-5.43, 7.5, 39.44], [-4.94, 6.45, 39.03], [-1.59, 12.09, 37.14], [-4.76, 6.15, 36.72], [-4.35, 9.41, 36.72], [-3.86, 8.36, 36.31], [-4.58, 5.86, 34.42], [-3.68, 8.06, 34.0], [-4.09, 4.81, 34.0], [-6.04, 8.64, 33.59], [-2.78, 14.4, 31.67], [-5.94, 8.47, 31.26], [-3.09, 6.82, 31.34], [-2.56, 5.76, 31.02], [-5.92, 8.38, 28.75], [-2.53, 5.7, 28.68], [-5.38, 7.25, 28.68], [-4.84, 6.17, 28.65], [0.97, 2.87, 45.05], [1.95, 4.99, 44.76], [-6.62, 9.93, 44.84], [-0.38, 5.58, 44.6], [-1.27, 3.3, 42.42], [-0.34, 5.5, 42.19], [-5.63, 12.0, 42.1], [-5.1, 10.94, 41.78], [-0.23, 5.3, 39.86], [-5.02, 10.75, 39.44], [0.26, 4.25, 39.44], [0.75, 3.19, 39.03], [0.04, 0.7, 37.14], [0.94, 2.9, 36.72], [1.34, 6.16, 36.72], [1.83, 5.1, 36.31], [1.12, 2.61, 34.42], [2.02, 4.81, 34.0], [-6.53, 9.69, 34.0], [-0.34, 5.38, 33.59], [-1.17, 2.99, 31.67], [-0.23, 5.2, 31.29], [-5.51, 11.69, 31.33], [-4.98, 10.63, 30.99], [-0.23, 5.12, 28.95], [-4.91, 10.56, 28.64], [0.39, 4.07, 28.68], [0.99, 3.04, 28.44]], "relaxed_positions_A": [[-2.03, 4.07, 6.79], [-4.06, 6.1, 8.21], [-4.06, 4.07, 9.44], [-2.03, 6.1, 9.44], [-2.03, 4.07, 10.66], [-4.07, 6.1, 12.04], [-2.03, 4.07, 13.78], [-4.07, 6.1, 15.11], [-4.07, 4.07, 16.31], [-2.03, 6.1, 16.31], [-2.03, 4.07, 17.51], [-4.07, 6.1, 18.84], [-2.03, 4.07, 20.59], [-4.04, 6.12, 21.93], [0.01, 12.2, 23.09], [-2.0, 6.1, 23.15], [-2.05, 4.04, 24.31], [-3.92, 6.0, 25.69], [-2.03, 8.14, 6.79], [-4.06, 10.17, 8.21], [-4.06, 8.14, 9.44], [-2.03, 10.17, 9.44], [-2.03, 8.14, 10.66], [-4.07, 10.17, 12.04], [-2.03, 8.14, 13.78], [-4.07, 10.17, 15.11], [-4.07, 8.14, 16.31], [-2.03, 10.17, 16.31], [-2.03, 8.14, 17.51], [-4.07, 10.17, 18.84], [-2.03, 8.14, 20.59], [-4.06, 10.16, 21.94], [-4.05, 8.14, 23.17], [-2.04, 10.16, 23.15], [-2.01, 8.13, 24.4], [-4.19, 10.17, 25.81], [-2.03, 12.21, 6.79], [-4.06, 14.24, 8.21], [-4.06, 12.2, 9.44], [-6.1, 6.1, 9.44], [-2.03, 12.21, 10.66], [-4.07, 14.24, 12.04], [-2.03, 12.2, 13.78], [-4.07, 14.24, 15.11], [-4.07, 12.2, 16.31], [-6.1, 6.1, 16.31], [-2.03, 12.2, 17.51], [-4.07, 14.24, 18.84], [-2.03, 12.2, 20.59], [-4.05, 14.23, 21.91], [-4.06, 12.19, 23.14], [-6.07, 6.1, 23.11], [-2.01, 12.21, 24.31], [-3.99, 14.33, 25.63], [-6.1, 8.14, 6.79], [0.0, 2.03, 8.21], [-8.13, 8.14, 9.44], [-6.1, 10.17, 9.44], [-6.1, 8.14, 10.66], [0.0, 2.03, 12.04], [-6.1, 8.14, 13.78], [0.0, 2.03, 15.11], [0.0, 0.0, 16.31], [-6.1, 10.17, 16.31], [-6.1, 8.14, 17.51], [0.0, 2.03, 18.84], [-6.1, 8.14, 20.59], [0.01, 2.04, 21.92], [-8.12, 8.14, 23.07], [-6.1, 10.17, 23.14], [-6.11, 8.13, 24.32], [-0.07, 1.88, 25.7], [2.03, 4.07, 6.79], [0.0, 6.1, 8.21], [0.01, 4.07, 9.44], [2.04, 6.1, 9.44], [-6.1, 12.21, 10.66], [0.0, 6.1, 12.04], [2.03, 4.07, 13.78], [0.0, 6.1, 15.11], [0.0, 4.07, 16.31], [2.03, 6.1, 16.31], [2.03, 4.07, 17.51], [0.0, 6.1, 18.84], [2.03, 4.07, 20.59], [0.01, 6.1, 21.94], [0.01, 4.06, 23.16], [2.05, 6.09, 23.11], [-6.08, 12.21, 24.34], [0.21, 6.14, 25.77], [2.03, 8.14, 6.79], [0.0, 10.17, 8.21], [0.01, 8.14, 9.44], [-2.03, 2.03, 9.44], [2.04, 8.14, 10.66], [0.0, 10.17, 12.04], [2.03, 8.14, 13.78], [0.0, 10.17, 15.11], [0.0, 8.14, 16.31], [-2.03, 2.03, 16.31], [2.03, 8.14, 17.51], [0.0, 10.17, 18.84], [2.03, 8.14, 20.59], [-0.01, 10.15, 21.93], [-0.0, 8.13, 23.15], [2.03, 10.17, 23.11], [2.06, 8.13, 24.31], [-0.11, 10.26, 25.69], [-1.48, 7.75, 45.02], [-0.51, 9.87, 44.73], [-0.95, 6.68, 44.81], [-2.84, 10.46, 44.56], [-3.73, 8.18, 42.39], [-2.8, 10.38, 42.15], [0.05, 8.75, 42.07], [0.58, 7.68, 41.75], [-2.68, 10.18, 39.83], [0.66, 7.5, 39.41], [-2.19, 9.13, 39.41], [-1.71, 8.07, 38.99], [-2.42, 5.58, 37.11], [-1.52, 7.78, 36.69], [-1.11, 11.04, 36.69], [-0.63, 9.98, 36.27], [-1.34, 7.49, 34.39], [-0.44, 9.69, 33.97], [-0.85, 6.44, 33.97], [-2.8, 10.27, 33.56], [-3.65, 7.89, 31.63], [-2.68, 10.06, 31.26], [0.16, 8.46, 31.28], [0.68, 7.4, 30.92], [-2.57, 9.94, 28.89], [0.7, 7.27, 28.6], [-2.09, 8.87, 28.48], [-1.62, 7.81, 28.06], [-3.93, 12.63, 45.02], [-2.95, 14.75, 44.73], [-3.39, 11.56, 44.81], [2.86, 7.21, 44.56], [1.96, 4.93, 42.39], [2.89, 7.12, 42.15], [-2.39, 13.63, 42.07], [-1.86, 12.57, 41.75], [3.01, 6.93, 39.83], [-1.78, 12.38, 39.41], [-4.63, 14.01, 39.41], [-4.15, 12.96, 38.99], [-4.86, 10.46, 37.11], [-3.96, 12.66, 36.69], [-7.62, 7.78, 36.69], [-3.07, 14.86, 36.27], [-3.78, 12.37, 34.39], [-2.88, 14.57, 33.97], [-3.29, 11.32, 33.97], [2.89, 7.01, 33.56], [2.08, 4.61, 31.64], [3.0, 6.82, 31.23], [-2.27, 13.33, 31.34], [-1.75, 12.26, 31.05], [3.06, 6.66, 28.87], [-1.7, 12.16, 28.75], [-4.51, 13.72, 28.63], [-3.95, 12.65, 28.4], [1.77, 9.38, 45.02], [-1.32, 3.36, 44.73], [2.31, 8.3, 44.81], [-3.65, 3.95, 44.56], [-0.48, 9.81, 42.39], [-3.61, 3.87, 42.15], [-0.76, 2.24, 42.07], [-0.23, 1.18, 41.75], [-3.5, 3.67, 39.83], [-0.16, 0.99, 39.41], [1.06, 10.75, 39.41], [1.55, 9.7, 38.99], [0.84, 7.21, 37.11], [1.74, 9.41, 36.69], [-1.93, 4.53, 36.69], [-1.44, 3.47, 36.27], [1.92, 9.12, 34.39], [-1.25, 3.18, 33.97], [2.41, 8.06, 33.97], [-3.62, 3.76, 33.56], [-0.36, 9.52, 31.64], [-3.48, 3.57, 31.25], [-0.65, 1.94, 31.29], [-0.12, 0.89, 30.94], [-3.41, 3.43, 28.85], [-0.08, 0.83, 28.62], [1.18, 10.47, 28.59], [1.71, 9.39, 28.35], [-4.74, 6.12, 45.02], [-3.76, 8.24, 44.73], [-4.2, 5.05, 44.81], [-6.09, 8.84, 44.56], [-2.92, 14.69, 42.39], [-6.05, 8.75, 42.15], [-3.2, 7.12, 42.07], [-2.68, 6.06, 41.75], [-5.94, 8.55, 39.83], [-2.6, 5.87, 39.41], [-5.45, 7.5, 39.41], [-4.96, 6.45, 38.99], [-1.6, 12.09, 37.11], [-4.77, 6.15, 36.69], [-4.37, 9.41, 36.69], [-3.88, 8.36, 36.27], [-4.59, 5.86, 34.39], [-3.69, 8.06, 33.97], [-4.1, 4.81, 33.97], [-6.06, 8.64, 33.56], [-2.8, 14.41, 31.63], [-5.96, 8.47, 31.24], [-3.11, 6.83, 31.3], [-2.57, 5.78, 30.97], [-5.94, 8.38, 28.75], [-2.56, 5.71, 28.65], [-5.4, 7.25, 28.66], [-4.87, 6.16, 28.62], [0.96, 2.87, 45.02], [1.94, 4.98, 44.73], [-6.64, 9.93, 44.81], [-0.4, 5.58, 44.56], [-1.29, 3.3, 42.39], [-0.36, 5.49, 42.15], [-5.65, 12.0, 42.07], [-5.12, 10.94, 41.75], [-0.24, 5.3, 39.83], [-5.04, 10.75, 39.41], [0.25, 4.25, 39.41], [0.73, 3.19, 38.99], [0.02, 0.7, 37.11], [0.92, 2.9, 36.69], [1.33, 6.16, 36.69], [1.81, 5.1, 36.27], [1.1, 2.61, 34.39], [2.0, 4.81, 33.97], [-6.54, 9.69, 33.97], [-0.36, 5.38, 33.56], [-1.18, 3.0, 31.64], [-0.25, 5.2, 31.26], [-5.53, 11.69, 31.3], [-5.0, 10.63, 30.96], [-0.26, 5.12, 28.92], [-4.93, 10.56, 28.63], [0.36, 4.06, 28.66], [0.95, 3.02, 28.43]], "largest_force_eV_per_A": 0.046}, "run_times": ["structure search with the learned potential PET-MAD and D3 (248 atoms): 816 s on 16 vCPUs (AMD EPYC).", "r²SCAN+rVV10 potentials and edges of a bulk crystal in our DFT code, 2 runs (4 to 6 atoms): 4 to 6 s each on 16 vCPUs (AMD EPYC).", "HSE06 band edges of a bulk crystal in our DFT code (6 atoms): 62 s on 16 vCPUs (AMD EPYC).", "HSE06 band edges of a bulk crystal in our DFT code (4 atoms): 6 s on 16 vCPUs (AMD EPYC).", "r²SCAN+rVV10 relaxation of a slab in our DFT code, 3 runs (108 to 248 atoms): 105 to 516 s each on 16 vCPUs (AMD EPYC, Intel Xeon).", "r²SCAN+rVV10 single point of a slab in our DFT code, 3 runs (108 to 248 atoms): 66 to 341 s each on 16 vCPUs (AMD EPYC)."]}